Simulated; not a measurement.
{"material": "P6₃/m Si₃N₄(0001) on Fm-3m Na₂O(111)", "family": "junctions of semiconductors and insulators", "design": {"substrate": "Na2O", "film": "Si3N4", "fit": 1}, "method": "One abrupt interface between two stoichiometric slabs in vacuum, at 0 K, with the film strained to the substrate. Indices are on the axes of each space group's standard setting. Each crystal was relaxed beforehand in r²SCAN+rVV10 in VASP. The learned potential PET-MAD ranked its faces and endings, and with D3 chose the arrangement, and but for magnetic metals and some other magnets set the film's thinning and inner displacements and each slab's far face, which DFT holds as they are. r²SCAN+rVV10 in our DFT code (PAW, 480 eV, dipole correction) relaxed up to 6 Å on each side of the interface, and the same atoms of each slab alone, for up to three pairs of endings. The values are those of the pair with the highest work of separation less the cost of its two cuts, which is the potential's less what the bare slabs gain in DFT. Band edges are those of the unstrained bulk crystals in HSE06, plus any spin–orbit shift from r²SCAN in VASP, lined up by the atoms' potentials in each slab's middle, and followed to the interface along any field there.", "check_against_measurements": {"summary": "The valence offsets were compared with published measurements on 103 pairs, whatever face was measured, and the conduction offsets on 40, many of them derived from measured gaps. They were 0.91 and 0.93 eV off (root mean square). Half of the valence offsets were within 0.38 eV, but 19 missed by over 1 eV, and the worst by 3.9 eV. Sorted afterwards, those with a face that is said to be made neutral by a partly filled plane, or with a warning of a field, did no better than predicting no change, and those with a gap of over 6 eV were about 1.2 eV off. The work and the dipole are unchecked. About a fifth of the library was added after this comparison: most of its magnets, ordered alloys and semimetals, every crystal of over 24 atoms, and those with Pr, Nd or a noble gas.", "properties": {"valence offset": {"bar": "missed, with a mean error in a change of 0.92 eV, against a bar of 0.35 and 1.76 for predicting no change", "least_change_taken_as_resolved": "0.95 eV"}, "conduction offset": {"bar": "missed, with a mean error in a change of 0.70 eV, against a bar of 0.35 and 1.42 for predicting no change", "least_change_taken_as_resolved": "0.95 eV"}}}, "known_limit": "Our DFT code often warns that a k-mesh, which is shifted off Γ, lacks the crystal's symmetry. For 107 bulk crystals with that warning, the HSE06 gaps were within 0.1 eV of VASP's. Its effect on the slabs is untested.", "warnings": ["Nothing tests how far the two crystals would react in time, or whether this interface could be grown. Other faces, endings or oxygen contents can give very different values."], "caution": "Some of these results are doubtful; see the notes after them.", "substrate": {"formula": "Na2O", "space_group": "Fm-3m", "lattice_lengths_A": [5.461, 5.461, 5.461], "face": "(111)", "cells_in_the_ending": 1, "outer_planes_before_relaxing": "Na, O at 0.8 Å, Na at 1.6 Å", "on_the_relaxed_bare_face": "each element's outermost atom lies at a depth of 0.0 Å for Na and 0.8 Å for O", "hse06_gap_eV": 3.59, "r2scan_rvv10_gap_without_spin_orbit_coupling_eV": 2.64, "spin_orbit_coupling_included": false, "bare_ionisation_energy_eV": 3.94, "bare_electron_affinity_eV": 0.34}, "film": {"formula": "Si3N4", "space_group": "P6_3/m", "lattice_lengths_A": [7.597, 7.597, 2.903], "face": "(0001)", "cells_in_the_ending": 1, "outer_planes_before_relaxing": "Si₃N₄, Si₃N₄ at 1.5 Å, Si₃N₄ at 2.9 Å", "on_the_relaxed_bare_face": "each element's outermost atom lies at a depth of 0.0 Å for N and 0.4 Å for Si", "note": "The lattice lengths are the unstrained crystal's, and the bare levels the strained film's.", "hse06_gap_eV": 5.79, "r2scan_rvv10_gap_without_spin_orbit_coupling_eV": 4.97, "spin_orbit_coupling_included": false, "bare_ionisation_energy_eV": 6.9, "bare_electron_affinity_eV": 1.11}, "fit": "1 cell of Si₃N₄(0001) on 4 of Na₂O(111), with [2-1-10] along [10-1], in 51.7 Å² and 163 atoms; the film is strained by +1.7% and +1.7% in the plane and −0.5% along its normal", "values": {"valence_offset_eV": 1.14, "conduction_offset_eV": 3.34, "work_of_separation_J_per_m2": 3.27, "shortest_distance_across_A": 1.66, "interface_dipole_eV": 4.1, "alignment": "staggered (type II), with the lower conduction edge in Na₂O and the higher valence edge in Si₃N₄"}, "standard_errors": {}, "definitions": {"valence_offset_eV": "The film's valence edge less the substrate's.", "conduction_offset_eV": "The film's conduction edge less the substrate's.", "work_of_separation_J_per_m2": "The energy to part the interface into two relaxed slabs, with the film still strained.", "shortest_distance_across_A": "The shortest distance between an atom of the substrate and one of the film.", "interface_dipole_eV": "How far joining raises the film's levels against the substrate's, from where a common vacuum level puts them."}, "search": ["the learned potential PET-MAD, with D3's dispersion, relaxed 32 placings, and has a work of separation of 3.52 J/m² for this one", "Na₂O ends, before relaxing and in one cell of its face, in Na, O at 0.8 Å, Na at 1.6 Å", "Si₃N₄ ends, before relaxing and in one cell of its face, in Si₃N₄, Si₃N₄ at 1.5 Å, Si₃N₄ at 2.9 Å"], "other_endings": [], "bonding": "shortest distance across 1.66 Å (Si–O, the film's atom first); contacts within 1.17 times their covalent radii and 0.7 Å of both atoms' shortest: Si–O 5.8 per nm² at 1.66 Å, N–Na 42.6 per nm² at 2.20–2.67 Å, Si–Na 11.6 per nm² at 2.66–2.91 Å", "structure": {"cell_A": [[7.723, 0.0, 0.0], [-3.862, 6.688, 0.0], [0.0, 0.0, 50.4]], "symbols": "Na O Na Na O Na Na O Na Na O Na Na O Na Na O Na Na O Na Na O Na Na O Na Na O Na Na O Na Na O Na Na O Na Na O Na Na O Na Na O Na Na O Na Na O Na Na O Na Na O Na Na O Na Na O Na Na O Na Na O Na Si Si Si N N N N Si Si Si N N N N Si Si Si N N N N Si Si Si N N N N Si Si Si N N N N Si Si Si N N N N Si Si Si N N N N Si Si Si N N N N Si Si Si N N N N Si Si Si N N N N Si Si Si N N N N Si Si Si N N N N Si Si Si N N N N", "substrate_atoms": 72, "positions_from_the_learned_potential_A": [[-3.86, 6.68, 7.26], [1.94, 1.11, 8.08], [0.01, 2.23, 8.89], [1.93, 1.11, 10.47], [0.0, 2.23, 11.25], [0.0, 0.0, 12.03], [0.0, 2.23, 13.61], [0.0, 0.0, 14.4], [1.93, 1.11, 15.19], [0.0, 0.0, 16.76], [1.93, 1.11, 17.55], [0.0, 2.23, 18.34], [1.94, 1.18, 19.9], [0.08, 2.3, 20.69], [3.85, 6.68, 21.22], [0.32, 2.23, 23.09], [3.85, 6.69, 23.29], [1.41, 0.29, 24.83], [-1.93, 3.34, 7.26], [0.01, 4.46, 8.08], [-1.92, 5.57, 8.89], [-0.0, 4.46, 10.47], [-1.93, 5.57, 11.25], [-1.93, 3.34, 12.03], [-1.93, 5.57, 13.61], [-1.93, 3.34, 14.4], [0.0, 4.46, 15.19], [-1.93, 3.34, 16.76], [0.0, 4.46, 17.55], [-1.93, 5.57, 18.34], [-0.0, 4.46, 19.86], [-1.92, 5.46, 20.69], [-1.83, 3.21, 21.49], [-2.09, 5.3, 23.08], [5.98, 2.91, 24.03], [-0.01, 4.46, 25.47], [0.01, 6.68, 7.26], [5.8, 1.11, 8.08], [3.87, 2.23, 8.89], [5.79, 1.11, 10.47], [3.86, 2.23, 11.25], [3.86, 0.0, 12.03], [3.86, 2.23, 13.61], [3.86, 0.0, 14.4], [5.79, 1.11, 15.19], [3.86, 0.0, 16.76], [5.79, 1.11, 17.55], [3.86, 2.23, 18.34], [5.74, 1.11, 19.9], [3.86, 2.23, 20.81], [-0.17, 6.67, 21.47], [3.85, 2.22, 23.17], [3.38, 0.05, 24.03], [6.75, 1.08, 24.83], [1.94, 3.34, 7.26], [3.87, 4.46, 8.08], [1.94, 5.57, 8.89], [3.86, 4.46, 10.47], [1.93, 5.57, 11.25], [1.93, 3.34, 12.03], [1.93, 5.57, 13.61], [1.93, 3.34, 14.4], [3.86, 4.46, 15.19], [1.93, 3.34, 16.76], [3.86, 4.46, 17.55], [1.93, 5.57, 18.34], [3.9, 4.42, 19.89], [1.82, 5.62, 20.69], [2.0, 3.51, 21.49], [1.76, 5.85, 23.09], [2.2, 3.73, 24.03], [3.4, 5.31, 24.83], [2.36, 3.03, 42.68], [5.29, 3.12, 42.69], [3.91, 0.54, 42.69], [3.85, 2.23, 43.14], [1.01, 2.22, 42.95], [-2.45, 4.7, 42.96], [1.43, 6.47, 42.95], [-2.46, 5.66, 41.58], [2.27, 5.98, 41.58], [0.18, 1.73, 41.58], [7.72, 0.0, 41.53], [2.8, 0.07, 41.48], [2.5, 4.22, 41.48], [6.25, 2.4, 41.48], [2.42, 3.26, 40.01], [5.47, 2.96, 40.01], [3.68, 0.47, 40.02], [3.85, 2.23, 40.08], [0.98, 2.26, 40.06], [-2.4, 4.7, 40.06], [1.4, 6.42, 40.06], [-2.46, 5.65, 38.61], [2.25, 5.99, 38.61], [0.19, 1.74, 38.61], [7.72, 0.0, 38.61], [-1.04, 6.68, 38.6], [2.44, 4.25, 38.6], [6.31, 2.45, 38.6], [2.45, 3.27, 37.16], [5.46, 2.93, 37.16], [3.65, 0.49, 37.17], [3.86, 2.23, 37.16], [1.03, 2.25, 37.16], [-2.43, 4.67, 37.17], [1.39, 6.46, 37.16], [-2.46, 5.65, 35.72], [2.25, 5.99, 35.72], [0.19, 1.74, 35.72], [7.72, 0.0, 35.72], [-1.04, 6.67, 35.72], [2.42, 4.25, 35.72], [-1.4, 2.46, 35.72], [2.45, 3.27, 34.27], [5.46, 2.93, 34.28], [3.65, 0.49, 34.28], [3.86, 2.23, 34.28], [1.03, 2.25, 34.27], [-2.43, 4.67, 34.28], [1.39, 6.46, 34.27], [-2.46, 5.65, 32.83], [2.25, 5.99, 32.83], [0.19, 1.74, 32.83], [7.72, 0.0, 32.83], [-1.04, 6.67, 32.83], [2.42, 4.25, 32.83], [-1.4, 2.46, 32.83], [2.45, 3.27, 31.39], [5.46, 2.93, 31.39], [3.65, 0.49, 31.39], [3.86, 2.23, 31.39], [1.03, 2.25, 31.39], [-2.43, 4.67, 31.39], [1.39, 6.46, 31.39], [-2.45, 5.66, 29.96], [2.25, 5.98, 29.96], [0.18, 1.74, 29.96], [7.72, 0.0, 29.96], [-1.04, 6.69, 29.94], [2.44, 4.24, 29.94], [6.3, 2.46, 29.94], [2.44, 3.26, 28.48], [5.45, 2.94, 28.48], [3.67, 0.49, 28.48], [3.85, 2.23, 28.49], [1.0, 2.26, 28.54], [-2.42, 4.69, 28.54], [1.39, 6.43, 28.54], [-2.43, 5.66, 27.11], [2.24, 5.95, 27.11], [0.16, 1.76, 27.11], [7.72, 0.0, 27.04], [2.86, 0.02, 27.01], [2.43, 4.2, 27.01], [6.27, 2.48, 27.01], [2.33, 3.08, 25.56], [5.36, 3.13, 25.56], [3.88, 0.48, 25.56], [3.85, 2.23, 25.56], [0.92, 2.23, 25.7], [-2.4, 4.77, 25.7], [1.45, 6.37, 25.7]], "relaxed_positions_A": [[-3.86, 6.68, 7.26], [1.94, 1.11, 8.08], [0.01, 2.23, 8.89], [1.93, 1.11, 10.47], [0.0, 2.23, 11.25], [0.0, 0.0, 12.03], [0.0, 2.23, 13.61], [0.0, 0.0, 14.4], [1.93, 1.11, 15.19], [0.0, 0.0, 16.76], [1.93, 1.11, 17.55], [0.0, 2.23, 18.34], [1.94, 1.16, 19.93], [0.08, 2.3, 20.69], [3.86, 6.69, 21.25], [0.33, 2.29, 23.17], [3.86, 6.69, 23.3], [1.42, 0.3, 24.84], [-1.93, 3.34, 7.26], [0.01, 4.46, 8.08], [-1.92, 5.57, 8.89], [-0.0, 4.46, 10.47], [-1.93, 5.57, 11.25], [-1.93, 3.34, 12.03], [-1.93, 5.57, 13.61], [-1.93, 3.34, 14.4], [0.0, 4.46, 15.19], [-1.93, 3.34, 16.76], [0.0, 4.46, 17.55], [-1.93, 5.57, 18.34], [-0.0, 4.46, 19.88], [-1.91, 5.46, 20.69], [-1.83, 3.2, 21.52], [-2.04, 5.25, 23.17], [5.94, 2.9, 24.03], [-0.0, 4.46, 26.07], [0.01, 6.68, 7.26], [5.8, 1.11, 8.08], [3.87, 2.23, 8.89], [5.79, 1.11, 10.47], [3.86, 2.23, 11.25], [3.86, 0.0, 12.03], [3.86, 2.23, 13.61], [3.86, 0.0, 14.4], [5.79, 1.11, 15.19], [3.86, 0.0, 16.76], [5.79, 1.11, 17.55], [3.86, 2.23, 18.34], [5.74, 1.1, 19.93], [3.86, 2.23, 20.81], [-0.18, 6.68, 21.52], [3.86, 2.23, 23.19], [3.4, 0.09, 24.03], [6.75, 1.09, 24.84], [1.94, 3.34, 7.26], [3.87, 4.46, 8.08], [1.94, 5.57, 8.89], [3.86, 4.46, 10.47], [1.93, 5.57, 11.25], [1.93, 3.34, 12.03], [1.93, 5.57, 13.61], [1.93, 3.34, 14.4], [3.86, 4.46, 15.19], [1.93, 3.34, 16.76], [3.86, 4.46, 17.55], [1.93, 5.57, 18.34], [3.9, 4.42, 19.93], [1.82, 5.61, 20.69], [2.01, 3.5, 21.52], [1.7, 5.83, 23.17], [2.23, 3.7, 24.03], [3.4, 5.31, 24.84], [2.37, 3.03, 42.73], [5.3, 3.12, 42.74], [3.91, 0.54, 42.73], [3.86, 2.23, 43.19], [1.01, 2.22, 43.0], [-2.45, 4.7, 43.0], [1.43, 6.47, 43.0], [-2.46, 5.66, 41.63], [2.27, 5.98, 41.63], [0.18, 1.73, 41.62], [7.72, 0.0, 41.58], [2.81, 0.06, 41.53], [2.5, 4.22, 41.53], [6.26, 2.4, 41.53], [2.42, 3.26, 40.06], [5.47, 2.96, 40.06], [3.68, 0.47, 40.06], [3.86, 2.23, 40.13], [0.99, 2.26, 40.11], [-2.4, 4.7, 40.11], [1.4, 6.42, 40.11], [-2.46, 5.65, 38.66], [2.26, 5.99, 38.66], [0.19, 1.74, 38.66], [7.72, 0.0, 38.65], [-1.04, 6.68, 38.65], [2.44, 4.25, 38.64], [6.31, 2.45, 38.64], [2.45, 3.27, 37.21], [5.46, 2.93, 37.21], [3.66, 0.49, 37.21], [3.86, 2.23, 37.21], [1.03, 2.25, 37.21], [-2.43, 4.67, 37.21], [1.39, 6.46, 37.21], [-2.46, 5.65, 35.77], [2.25, 5.99, 35.77], [0.2, 1.74, 35.77], [7.72, -0.0, 35.77], [-1.04, 6.67, 35.77], [2.43, 4.25, 35.77], [-1.4, 2.46, 35.77], [2.45, 3.27, 34.32], [5.46, 2.93, 34.32], [3.66, 0.49, 34.32], [3.86, 2.23, 34.32], [1.03, 2.25, 34.32], [-2.43, 4.67, 34.32], [1.39, 6.46, 34.32], [-2.46, 5.65, 32.88], [2.25, 5.99, 32.88], [0.2, 1.74, 32.88], [7.72, -0.0, 32.88], [-1.04, 6.67, 32.88], [2.43, 4.25, 32.88], [-1.4, 2.46, 32.88], [2.45, 3.27, 31.43], [5.46, 2.93, 31.43], [3.66, 0.49, 31.44], [3.86, 2.23, 31.43], [1.03, 2.25, 31.43], [-2.43, 4.67, 31.44], [1.39, 6.46, 31.43], [-2.45, 5.66, 30.01], [2.26, 5.98, 30.0], [0.18, 1.74, 30.0], [7.72, -0.0, 29.99], [-1.03, 6.69, 29.98], [2.44, 4.24, 29.98], [6.31, 2.45, 29.98], [2.45, 3.26, 28.51], [5.45, 2.94, 28.52], [3.67, 0.49, 28.52], [3.86, 2.23, 28.53], [1.01, 2.26, 28.58], [-2.42, 4.68, 28.58], [1.4, 6.44, 28.58], [-2.43, 5.66, 27.14], [2.25, 5.96, 27.14], [0.17, 1.75, 27.14], [7.72, 0.0, 27.07], [2.87, -0.01, 27.04], [2.41, 4.2, 27.03], [6.29, 2.5, 27.04], [2.33, 3.08, 25.57], [5.35, 3.13, 25.57], [3.88, 0.48, 25.57], [3.86, 2.23, 25.6], [0.92, 2.24, 25.74], [-2.39, 4.77, 25.74], [1.46, 6.37, 25.74]], "largest_force_eV_per_A": 0.061}, "notes_on_the_results": {"warnings": ["The joined cell has rearranged, moving an atom of Na in Na₂O by 1.4 Å, and another search could end elsewhere.", "The crystals have begun to react or mix, and the values include that. These atoms have lost at least half of their shortest bonds to their own crystal, and are bonded to the other: 1 Na of Na₂O (from O to N)."]}, "run_times": ["structure search with the learned potential PET-MAD and D3 (163 atoms): 576 s on 16 vCPUs (Intel Xeon).", "r²SCAN+rVV10 potentials and edges of a bulk crystal in our DFT code, 2 runs (3 to 14 atoms): 7 to 9 s each on 16 vCPUs (AMD EPYC).", "HSE06 band edges of a bulk crystal in our DFT code, 2 runs (3 to 14 atoms): 6 to 12 s each on 16 vCPUs (AMD EPYC, Intel Xeon).", "r²SCAN+rVV10 relaxation of a slab in our DFT code, 3 runs (72 to 163 atoms): 86 to 813 s each on 16 vCPUs (Intel Xeon).", "r²SCAN+rVV10 single point of a slab in our DFT code, 3 runs (72 to 163 atoms): 52 to 176 s each on 16 vCPUs (Intel Xeon)."]}